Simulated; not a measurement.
{"formula": "GdZr2F11", "space_group": "Ibam", "property": "orbital make-up of the electronic states", "method": {"name": "r²SCAN, with Löwdin's projections of the states", "program": "our DFT code", "known_error": "In our tests on 61 crystals, our DFT code and VASP agreed within 0.05 eV on a centre and 1 point on a share nine times in ten, but another choice of orbitals often changes a share by 10 to 60% of itself, and typically moves a centre by 0.1 eV, or by 0.3 for an early metal's d and 0.7 for a metal's p."}, "notes": ["Our DFT code projects the states on free atoms' orbitals, made orthogonal by Löwdin's method, and our own script averages over energy, so counts and shares are approximate.", "A shell's centre is the mean energy of the middle 80% of its filled states, over all its element's atoms, and its marks are the means around their 10% and 90% points. Its count includes its share of the bonds, so a formally empty shell has one too.", "What a shell has below the lowest energy that is counted, as in the 2s bands of N, O and F, is left out, so its count can be short.", "r²SCAN puts Gd's filled 4f states about 3 eV too high, and its empty ones too low.", "Energies are from the valence-band top, and states are counted down to −12 eV. A shell may have gaps between its marks, so its centre is a mean and needn't be a level. Weight in a distant band can pull a mark far out, and the centre too.", "The shares of the highest filled and the lowest empty state are means over any states that are degenerate with them. Those within 0.3 eV can differ, since a flatter band nearby can outweigh that state.", "The rest of the states lies in shells that aren't named, such as most elements' outer s, or in no orbital, as between the atoms. Most metals' empty p shells aren't projected on, so their neighbours' counts and shares take in part of that weight.", "The d shell of Gd is wide enough to take in part of the neighbours' states, so its weight in the filled states can be too high.", "These states are calculated without spin–orbit coupling, which would split Gd 4f.", "The remaining notes are on the crystal's structure and ground state.", "The gap of a halide in r²SCAN is typically 25 to 35% too narrow, by our tests.", "r²SCAN can choose the wrong magnetic order, or give one to a crystal that really has none."], "caution": "The crystal's structure or ground state is in some doubt; see the notes after the results.", "values": {"filled_shells": {"Gd 5d": {"electrons_per_atom": 0.9, "centre_eV": -2.36, "lower_mark_eV": -3.3, "upper_mark_eV": -1.2}, "Gd 4f": {"electrons_per_atom": 7.0, "centre_eV": -0.61, "lower_mark_eV": -1.4, "upper_mark_eV": -0.3}, "Zr 4d": {"electrons_per_atom": 1.4, "centre_eV": -2.92, "lower_mark_eV": -3.8, "upper_mark_eV": -1.5}, "F 2p": {"electrons_per_atom": 5.5, "centre_eV": -1.57, "lower_mark_eV": -3.2, "upper_mark_eV": -0.3}}, "shares_within_0.3_eV_of_the_valence_band_top_percent": {"F 2p": 82, "Gd 4f": 17}, "shares_within_0.3_eV_of_the_conduction_band_bottom_percent": {"Gd 4f": 95, "Zr 4d": 4, "F 2p": 1, "the rest": 1}, "shares_of_the_highest_filled_state_percent": {"F 2p": 88, "Gd 4f": 12}, "shares_of_the_lowest_empty_state_percent": {"Gd 4f": 90, "Zr 4d": 8, "the rest": 1}, "other_spins_edge_below_the_valence_band_top_eV": 0.03, "other_spins_edge_above_the_conduction_band_bottom_eV": 0.24, "top_and_bottom_have_opposite_spins": true}, "structure": {"cell": {"a": 7.766, "b": 9.983, "c": 10.731}, "sites": [["Gd", "4a", 0, 0, 0.25], ["Zr", "8j", 0.1355, 0.3188, 0], ["F", "4d", 0.5, 0, 0], ["F", "8j", 0.129, 0.7181, 0], ["F", "16k", 0.1018, 0.1822, 0.1389], ["F", "16k", 0.2311, 0.0757, 0.3685]], "relaxed_in": "r²SCAN", "starting_structure": "a guess, made by putting other elements into another crystal's structure, and relaxing or resizing it with learned potentials"}, "ground_state": {"method": "r²SCAN", "program": "our DFT code", "energy_above_hull_meV_per_atom": 9, "magnetic_order": "ferromagnetic", "kind_of_order_is_decided_in_this_method": false}, "notes_on_the_results": {"notes": ["The remaining notes are on the crystal's structure and ground state.", "The magnetic order is undecided, since the lowest states are too close to rank with confidence."]}, "run_times": {"this_property": ["Our DFT code, r²SCAN single point with density of states (28 atoms, 4×4×4 k-mesh, 9×9×9 k-mesh for the density of states, spin-polarised): 3.0 min on 16 vCPUs (Intel Xeon)."]}}